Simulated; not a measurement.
{"formula": "RaCaMgAs2", "space_group": "Cmc2_1", "property": "band gap", "method": {"name": "HSE06, without phonons or spin–orbit coupling, but for the values that name the coupling", "program": "dft", "known_error": "In our tests on 150 semiconductors to which it gave 1 to 4 eV, HSE06 missed the measured gap by 0.3 eV on average, and was up to about 1 eV too narrow in ionic ones."}, "notes": ["The change that spin–orbit coupling makes to the gap is from HSE06 made self-consistent with it.", "Coordinates of k are in the reciprocal axes of the conventional cell.", "The remaining notes are on the crystal's structure and ground state.", "Nearly all the compounds of Ra from which the hull is built are copies of like elements' compounds, so a missing competing phase is likelier than usual."], "structure": {"cell": {"a": 4.485, "b": 18.11, "c": 7.128}, "sites": [["Ra", "4a", 0, 0.1978, 0], ["Ca", "4a", 0, 0.0241, 0.2863], ["Mg", "4a", 0, 0.4091, 0.1179], ["As", "4a", 0, 0.1591, 0.5236], ["As", "4a", 0, 0.4474, 0.4951]], "relaxed_in": "r²SCAN+rVV10", "starting_structure": "a guess, made by putting other elements into another crystal's structure, with its cell estimated from like compounds, by learned potentials and a fit to DFT's volumes"}, "values": {"band_gap_eV": 1.26, "gap_type": "indirect", "valence_top_at": "Γ", "conduction_bottom_at": "zone-boundary point k = (0, 1, 0)", "least_direct_gap_eV": 1.41, "least_direct_gap_at": "zone-boundary point k = (0, 1, 0)", "band_gap_with_spin_orbit_eV": 1.22, "least_direct_gap_with_spin_orbit_eV": 1.41}, "ground_state": {"method": "r²SCAN+rVV10", "program": "dft", "energy_above_hull_meV_per_atom": 0, "band_gap_eV": 1.0, "band_gap_with_spin_orbit_eV": 0.98, "magnetic_order": "none"}, "run_times": {"this_property": ["HSE06 single point with band energies (10 atoms, 48 k-points, bands at 1 k-point): 23 s on 32 vCPUs (Intel Xeon).", "HSE06 single point (10 atoms, 36 k-points): 21 s on 16 vCPUs (Intel Xeon).", "HSE06+SOC single point (10 atoms, 36 k-points): 41 min on 32 vCPUs (Intel Xeon).", "Together these used 22 vCPU-hours."]}}